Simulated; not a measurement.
{"property": "local vibrational modes of a defect", "host": "4H-SiC", "formula": "SiC", "defect": "B on a site of Si paired with Sc on a site of Si", "symbol": "B_Si–Sc_Si", "charge": "-1", "space_group_of_the_host": "P6_3mc", "series": ["Local modes of B on a site of Si paired with another defect, in 4H-SiC", "Local modes of B_Si–Sc_Si in 4H-SiC, by charge", "Local modes of B_Si–Sc_Si(-1) across hosts"], "method": "Every value is calculated by DFT, and not measured, in the plane-wave PAW program VASP 6.6.1, and is in the meta-GGA r²SCAN unless it's under another method's name. The cell has 96 sites, on the lattice of r²SCAN in our DFT code, with one mean-value k-point, a cutoff of 500 eV and the PAW files B_GW, C_GW_new, Sc_sv_GW and Si. Its charge has a uniform background, and its forces no correction for that. Each run began with a rough one in PBEsol, from neutral atoms, whose mismatch in charge can set off a BRMIX warning there. The form and spin that it starts from were the lowest at this charge in HSE06, in a search of many sites, shapes and spins in our DFT code, on an earlier build, in which this charge is stable for some Fermi levels. That leaves out states whose carrier spreads into the host's bands. Such a search misses a lower form in about 4% of cases. r²SCAN relaxed that start, and moved the light atom (B#1) by ±0.02 Å along three axes. The other force constants began as the perfect supercell's in r²SCAN, with guessed springs for new bonds. Those that a local mode needs were then calculated, by further moves along it, until at least 95% of it lay along calculated moves. That analysis is by our own code. To compare methods, the screened hybrid HSE06 and the GGAs PBEsol and RPBE were each set to relax the defect in that cell, and to move it there along the highest of those modes, up to three (only the highest of a degenerate set), allowing for a small change in their shape. All keep that one lattice. Each method's own would change its values. There is no dispersion term, spin–orbit coupling, temperature or zero-point expansion of the lattice.", "lab_check": "For modes of heavier atoms, r²SCAN passed a check against 45 measured lines in semiconductors, with none in an oxide. It found no mode for one. Its harmonic values of the rest were 2.0% off on average and 9% at worst, and its changes between defects in one host were 8% off, with the right sign in 269 of the 270 that were over 3%. HSE06 was about 2% off, and PBEsol and RPBE 3 to 4% too low. Over both H and heavier atoms, 45 isotope shifts were 4.6% off. Most of the measured lines were read in abstracts, reviews and tables, and no mode in a gap of the host's bands was among them.", "known_error": "In 95 defects in oxides, nitrides and other crystals with wide gaps, a cell of about twice this size changed local modes by 0.5% on average and 2.6% at most, but for one that relaxed otherwise. A 2×2×2 k-mesh changed those of about 120 defects by 0.2% on average and 3% at most. Harder PAW files at 950 eV changed 115 defects' modes by 0.5% on average and 7% at most. Moving every atom changed three defects' by at most 0.2%. A mode near a band's edge can count as local in one cell and not in another, and one can be missed if it's weakly localised, above all in a gap, or if it lies mostly on a displaced neighbour. Under 1,000 cm⁻¹ HSE06's values, which come from its forces, are now and then rough. ", "definitions": "A local mode here lies outside the perfect crystal's phonon bands (over 1% above their top, or in a gap and 2.5% clear of them), and has at least 30% of its kinetic energy on the light atoms and their neighbours. The defect's other atoms may have modes of their own, which are given apart, and only where they were calculated and lie over 2% above the bands. The point group is that of the atoms within about 3 Å of the defect, to 0.05 Å. Modes that it makes degenerate are given as one, at their mean, since the cell's shape and its k-points can split them, and can lower the point group too. Wavenumbers are harmonic unless they're called anharmonic, and are for each element's commonest isotope. Whether a mode shows in infrared absorption or Raman scattering isn't calculated. A light atom's force constants and own wavenumbers are with every other atom held, along its three principal axes, and aren't lines of a spectrum. Its quartiles are those of the wavenumbers among which its kinetic energy along that axis is shared once all atoms move. Inside the host's bands these are rough, since they rest mostly on the perfect crystal's force constants, and are no sharp lines. A small v is a vacancy.", "structure_in_r²SCAN": {"shape": "One Sc lies on a 4-fold site of Si, with 5 C at 2.09 to 2.81 Å. One B lies on a 4-fold site of Si, with 4 C at 1.69 to 1.84 Å. Those two atoms are 2.91 Å apart.", "point_group": "Cs", "atoms_Å": {"B#1": "0.000 0.000 0.000", "C#2": "0.239 0.141 1.666", "C#3": "-0.073 1.637 -0.582", "C#4": "1.385 -0.885 -0.584", "C#5": "-1.530 -0.887 -0.495", "Sc#6": "-1.519 -0.888 2.314", "C#7": "-3.338 0.055 1.858", "C#8": "-1.611 -0.936 4.512", "C#9": "-1.625 -2.930 1.854"}, "largest_force_left_eV/Å": 0.005}, "electrons_in_r²SCAN": {"net_spin_μB": 1, "moments_in_the_atoms'_spheres_μB": {"C#2": 0.36, "Sc#6": 0.09}, "least_gap_within_one_spin_at_the_k_point_eV": 0.97, "energies_of_other_net_spins_above_it_unrelaxed_eV": {"3 μB": 2.92}}, "top_of_the_host's_phonon_bands_in_r²SCAN": "956 cm⁻¹, from the force constants of a perfect cell of 160 sites. Those lack the long-range field of the longest longitudinal optical waves, which may lie higher, or in a gap. Without that field a gap among the optical bands can also close, and a mode in it then isn't listed.", "local_modes": [{"r²SCAN_wavenumber_cm⁻¹": 711, "degeneracy": 1, "lies": "in the gap between the host's phonon bands, from 627 to 740 cm⁻¹", "shares_of_its_kinetic_energy": {"C#3": 0.28, "B#1": 0.16, "C#4": 0.15, "C#7": 0.05, "C#5": 0.04, "C#9": 0.04, "C#2": 0.03}, "moves_for_a_longest_of_1": {"B#1": "-0.23 -0.27 0.71", "C#2": "-0.14 -0.08 -0.30", "C#3": "-0.10 0.99 -0.05", "C#4": "0.60 -0.44 0.00", "C#5": "-0.02 -0.09 -0.37", "Sc#6": "-0.04 -0.02 -0.04", "C#7": "0.33 -0.19 0.17", "C#8": "-0.02 0.01 -0.19", "C#9": "-0.02 0.33 0.16"}, "changes_of_bonds_with_those_moves": {"B#1–C#2": -0.97, "B#1–C#3": 1.44, "B#1–C#4": 0.98}, "isotopes_in_r²SCAN": [{"change": "¹⁰B in place of ¹¹B at B#1", "wavenumber_cm⁻¹": 717, "shift_cm⁻¹": 5.4}], "by_method_cm⁻¹": {"r²SCAN": 711, "HSE06": 728, "PBEsol": 716, "RPBE": 720}, "methods'_range_as_%_of_their_mean": 2.4}, {"r²SCAN_wavenumber_cm⁻¹": 704, "degeneracy": 1, "lies": "in the gap between the host's phonon bands, from 627 to 740 cm⁻¹", "motion": "It's mostly a motion of other atoms, with under a tenth of its kinetic energy on B#1.", "shares_of_its_kinetic_energy": {"C#9": 0.22, "C#2": 0.17, "C#7": 0.11, "C#5": 0.07, "C#3": 0.05, "C#8": 0.04, "Sc#6": 0.04, "C#4": 0.04}, "moves_for_a_longest_of_1": {"B#1": "0.09 -0.01 -0.04", "C#2": "-0.77 -0.41 -0.16", "C#3": "0.04 0.45 -0.16", "C#4": "0.35 -0.16 -0.14", "C#5": "-0.30 -0.16 0.47", "Sc#6": "0.18 0.14 -0.01", "C#7": "-0.49 0.34 -0.38", "C#8": "-0.01 0.00 0.44", "C#9": "0.07 -0.85 -0.52"}, "changes_of_bonds_with_those_moves": {"B#1–C#2": -0.28, "B#1–C#3": 0.48, "B#1–C#4": 0.32, "B#1–C#5": 0.27}, "by_method_cm⁻¹": {"r²SCAN": 704, "HSE06": 707, "PBEsol": 685, "RPBE": 691}, "methods'_range_as_%_of_their_mean": 3.3}, {"r²SCAN_wavenumber_cm⁻¹": 695, "degeneracy": 1, "lies": "in the gap between the host's phonon bands, from 627 to 740 cm⁻¹", "shares_of_its_kinetic_energy": {"C#4": 0.38, "C#3": 0.22, "B#1": 0.18}, "moves_for_a_longest_of_1": {"B#1": "-0.35 0.62 0.05", "C#2": "-0.12 -0.03 0.05", "C#3": "-0.09 -0.72 0.23", "C#4": "0.89 -0.37 -0.25", "C#5": "-0.06 0.09 -0.11", "C#7": "0.05 -0.03 0.02", "C#8": "0.02 -0.01 -0.07"}, "changes_of_bonds_with_those_moves": {"B#1–C#3": -1.34, "B#1–C#4": 1.59}, "isotopes_in_r²SCAN": [{"change": "¹⁰B in place of ¹¹B at B#1", "wavenumber_cm⁻¹": 702, "shift_cm⁻¹": 6.8}], "by_method_cm⁻¹": {"r²SCAN": 695, "HSE06": 722, "PBEsol": 707, "RPBE": 710}, "methods'_range_as_%_of_their_mean": 3.7}, {"r²SCAN_wavenumber_cm⁻¹": 679, "degeneracy": 1, "lies": "in the gap between the host's phonon bands, from 627 to 740 cm⁻¹", "motion": "It's mostly a motion of other atoms, with under a tenth of its kinetic energy on B#1.", "shares_of_its_kinetic_energy": {"C#2": 0.3, "C#5": 0.18, "C#8": 0.16, "B#1": 0.07}, "moves_for_a_longest_of_1": {"B#1": "0.33 0.10 -0.34", "C#2": "-0.75 -0.40 0.53", "C#3": "0.18 0.12 0.02", "C#4": "-0.02 0.19 0.12", "C#5": "0.33 0.18 -0.68", "Sc#6": "0.11 0.07 0.02", "C#7": "-0.09 0.04 -0.04", "C#8": "0.01 0.00 -0.73", "C#9": "0.00 -0.08 -0.04"}, "changes_of_bonds_with_those_moves": {"B#1–C#2": 0.67, "B#1–C#3": -0.1, "B#1–C#4": -0.48}, "isotopes_in_r²SCAN": [{"change": "¹⁰B in place of ¹¹B at B#1", "wavenumber_cm⁻¹": 682, "shift_cm⁻¹": 2.2}]}], "light_atoms_in_r²SCAN": [{"atom": "B#1", "neighbours_Å": {"C#2": 1.689, "C#3": 1.739, "C#4": 1.744, "C#5": 1.836}, "principal_axes": [{"axis": "-0.28 -0.16 0.95", "force_constant_eV/Å²": 17.4, "own_wavenumber_cm⁻¹": 656, "quartiles_cm⁻¹": [560, 680, 740]}, {"axis": "-0.47 0.88 0.01", "force_constant_eV/Å²": 15.4, "own_wavenumber_cm⁻¹": 617, "quartiles_cm⁻¹": [530, 620, 700]}, {"axis": "0.83 0.45 0.32", "force_constant_eV/Å²": 9.62, "own_wavenumber_cm⁻¹": 487, "quartiles_cm⁻¹": [410, 470, 490]}]}], "bonds_by_method_Å": {"mean from B#1 to C#2, C#3 and C#4": {"r²SCAN": 1.724, "HSE06": 1.721, "PBEsol": 1.711, "RPBE": 1.714}}, "host_crystal": {"primitive_cell_Å": ["3.0779 0.0000 0.0000", "-1.5390 2.6655 0.0000", "0.0000 0.0000 10.0772"], "supercell_matrices": {"96 sites": [[4, 2, 0], [-2, 2, 0], [1, 2, 1]]}}, "run_times": ["r²SCAN relaxation, force constants and local modes, in VASP, in the small cell (96 atoms): 6,244 s on 16 vCPUs (Intel Xeon).", "HSE06 relaxation and displacements, in VASP, in the small cell (96 atoms): 4,143 s on 32 vCPUs (AMD EPYC).", "PBEsol relaxation and displacements, in VASP, in the small cell (96 atoms): 857 s on 16 vCPUs (AMD EPYC).", "RPBE relaxation and displacements, in VASP, in the small cell (96 atoms): 657 s on 16 vCPUs (AMD EPYC).", "r²SCAN single point at another spin, in VASP, in the small cell (96 atoms): 148 s on 16 vCPUs (Intel Xeon)."]}